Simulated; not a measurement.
{"formula": "K3LuV2O8", "space_group": "P2_1/m", "property": "Bader charges", "method": {"name": "r²SCAN, with Bader's analysis of the density", "program": "our DFT code", "known_error": "In our tests on over 100 crystals, our DFT code's and VASP's mean charges of an element differed by 0.01 e in the median, and by about 0.3 e at most, in perchlorates, where our DFT code's match a calculation with all the electrons."}, "notes": ["Sites are numbered by element in the order of the structure's list, and are given only where an element's atoms differ by 0.05 e or more.", "A Bader charge is not an oxidation state: in a salt it's usually smaller, and in an alloy it also counts how the atoms share the space.", "Our own script averages the atoms' charges, and gives any maximum of the density on a bond between two like atoms of a non-metal or metalloid to those atoms.", "The remaining notes are on the crystal's structure and ground state.", "In a chromate or an alkali metal's vanadate, the gap in r²SCAN can be too wide, as four were by 15 to 23% in our tests."], "structure": {"cell": {"a": 7.714, "b": 5.879, "c": 9.778, "beta": 92.08}, "sites": [["K", "2e", 0.0017, 0.25, 0.2938], ["K", "2e", 0.199, 0.25, 0.9309], ["K", "2e", 0.7026, 0.25, 0.5761], ["Lu", "2e", 0.4776, 0.25, 0.236], ["V", "2e", 0.2646, 0.25, 0.6005], ["V", "2e", 0.716, 0.25, 0.9226], ["O", "2e", 0.0486, 0.25, 0.5862], ["O", "2e", 0.3515, 0.25, 0.4404], ["O", "2e", 0.538, 0.25, 0.0213], ["O", "2e", 0.8889, 0.25, 0.0297], ["O", "4f", 0.282, 0.5106, 0.1812], ["O", "4f", 0.3316, 0.0081, 0.6883]], "relaxed_in": "r²SCAN", "starting_structure": "a guess, made by putting other elements into another crystal's structure, and relaxing or resizing it with learned potentials"}, "values": {"mean_charges_e": {"K": 0.86, "Lu": 2.27, "V": 2.24, "O": -1.17}, "charges_of_unlike_sites_e": {"O1": -1.07, "O2": -1.2, "O3": -1.16, "O4": -1.07, "O5": -1.21, "O6": -1.21}, "mean_basin_volumes_Å3": {"K": 19.3, "Lu": 12.0, "V": 7.5, "O": 17.1}}, "ground_state": {"method": "r²SCAN", "program": "our DFT code", "energy_above_hull_meV_per_atom": 0, "magnetic_order": "none"}, "run_times": {"this_property": ["Our DFT code, r²SCAN single point with Bader charges (28 atoms, 90 k-points): 37 s on 16 vCPUs (Intel Xeon)."]}}